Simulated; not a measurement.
{"property": "local vibrational modes of a defect", "host": "θ-Al₂O₃", "formula": "Al2O3", "defect": "Si on a site of Al", "symbol": "Si_Al", "charge": "+1", "space_group_of_the_host": "C2/m", "series": ["Local modes of an atom on a site of Al in θ-Al₂O₃", "Local modes of Si_Al in θ-Al₂O₃, by charge", "Local modes of Si_Al(+1) across hosts"], "method": "Every value is calculated by DFT, and not measured, in the plane-wave PAW program VASP 6.6.1, and is in the meta-GGA r²SCAN unless it's under another method's name. The cell has 100 sites, on the lattice of r²SCAN in our DFT code, with one mean-value k-point, a cutoff of 500 eV and the PAW files Al, O_GW_new and Si. Its charge has a uniform background, and its forces no correction for that. Each run began with a rough one in PBEsol, from neutral atoms, whose mismatch in charge can set off a BRMIX warning there. The form and spin that it starts from were the lowest at this charge in HSE06, in a search of many sites, shapes and spins in our DFT code, on an earlier build, in which this charge is stable for some Fermi levels. That leaves out states whose carrier spreads into the host's bands. Such a search misses a lower form in about 4% of cases. r²SCAN relaxed that start, and moved the light atom (Si#1) by ±0.02 Å along three axes. The other force constants began as the perfect supercell's in r²SCAN, with guessed springs for new bonds. Those that a local mode needs were then calculated, by further moves along it, until at least 95% of it lay along calculated moves. That analysis is by our own code. To compare methods, the screened hybrid HSE06 and the GGAs PBEsol and RPBE were each set to relax the defect in that cell, and to move one light atom there along its stiffest axis. All keep that one lattice. Each method's own would change its values. There is no dispersion term, spin–orbit coupling, temperature or zero-point expansion of the lattice.", "lab_check": "For modes of heavier atoms, r²SCAN passed a check against 45 measured lines in semiconductors, with none in an oxide. It found no mode for one. Its harmonic values of the rest were 2.0% off on average and 9% at worst, and its changes between defects in one host were 8% off, with the right sign in 269 of the 270 that were over 3%. HSE06 was about 2% off, and PBEsol and RPBE 3 to 4% too low. Over both H and heavier atoms, 45 isotope shifts were 4.6% off. Most of the measured lines were read in abstracts, reviews and tables, and no mode in a gap of the host's bands was among them.", "known_error": "In 95 defects in oxides, nitrides and other crystals with wide gaps, a cell of about twice this size changed local modes by 0.5% on average and 2.6% at most, but for one that relaxed otherwise. A 2×2×2 k-mesh changed those of about 120 defects by 0.2% on average and 3% at most. Harder PAW files at 950 eV changed 115 defects' modes by 0.5% on average and 7% at most. Moving every atom changed three defects' by at most 0.2%. A mode near a band's edge can count as local in one cell and not in another, and one can be missed if it's weakly localised, above all in a gap, or if it lies mostly on a displaced neighbour. Under 1,000 cm⁻¹ HSE06's values, which come from its forces, are now and then rough. ", "definitions": "A local mode here lies outside the perfect crystal's phonon bands (over 1% above their top, or in a gap and 2.5% clear of them), and has at least 30% of its kinetic energy on the light atoms and their neighbours. The defect's other atoms may have modes of their own, which are given apart, and only where they were calculated and lie over 2% above the bands. The point group is that of the atoms within about 3 Å of the defect, to 0.05 Å. Modes that it makes degenerate are given as one, at their mean, since the cell's shape and its k-points can split them, and can lower the point group too. Wavenumbers are harmonic unless they're called anharmonic, and are for each element's commonest isotope. Whether a mode shows in infrared absorption or Raman scattering isn't calculated. A light atom's force constants and own wavenumbers are with every other atom held, along its three principal axes, and aren't lines of a spectrum. Its quartiles are those of the wavenumbers among which its kinetic energy along that axis is shared once all atoms move. Inside the host's bands these are rough, since they rest mostly on the perfect crystal's force constants, and are no sharp lines. A small v is a vacancy.", "structure_in_r²SCAN": {"shape": "One Si lies on a 4-fold site of Al, with 4 O at 1.64 to 1.67 Å.", "point_group": "Cs", "atoms_Å": {"Si#1": "0.000 0.000 0.000", "O#2": "-0.398 0.000 -1.591", "O#3": "0.872 -1.367 0.272", "O#4": "0.872 1.367 0.272", "O#5": "-1.218 0.001 1.139"}, "largest_force_left_eV/Å": 0.004}, "electrons_in_r²SCAN": {"net_spin_μB": 0, "least_gap_within_one_spin_at_the_k_point_eV": 6.26, "energies_of_other_net_spins_above_it_unrelaxed_eV": {"2 μB": 6.24}}, "top_of_the_host's_phonon_bands_in_r²SCAN": "955 cm⁻¹, from the force constants of a perfect cell of 190 sites. Those lack the long-range field of the longest longitudinal optical waves, which may lie higher, or in a gap. Without that field a gap among the optical bands can also close, and a mode in it then isn't listed.", "local_modes": "In r²SCAN none was found about Si#1, whose motion is shared among the host's own modes, or only weakly localised.", "light_atoms_in_r²SCAN": [{"atom": "Si#1", "neighbours_Å": {"O#2": 1.64, "O#3": 1.644, "O#4": 1.644, "O#5": 1.667}, "principal_axes": [{"axis": "0.00 1.00 0.00", "force_constant_eV/Å²": 47.9, "own_wavenumber_cm⁻¹": 682, "quartiles_cm⁻¹": [340, 630, 950]}, {"axis": "-0.02 0.00 -1.00", "force_constant_eV/Å²": 44.5, "own_wavenumber_cm⁻¹": 657, "quartiles_cm⁻¹": [330, 540, 910]}, {"axis": "1.00 0.00 -0.02", "force_constant_eV/Å²": 37.6, "own_wavenumber_cm⁻¹": 604, "quartiles_cm⁻¹": [310, 450, 830]}]}], "own_wavenumber_of_Si#1_along_its_stiffest_axis": {"by_method_cm⁻¹": {"r²SCAN": 682, "HSE06": 688, "PBEsol": 667, "RPBE": 667}, "methods'_range_as_%_of_their_mean": 3.2}, "bonds_by_method_Å": {"mean from Si#1 to O#2, O#3, O#4 and O#5": {"r²SCAN": 1.649, "HSE06": 1.646, "PBEsol": 1.655, "RPBE": 1.655}}, "host_crystal": {"primitive_cell_Å": ["0.0000 2.9100 0.0000", "-1.3533 0.0000 5.4554", "5.9045 -1.4550 -0.0128"], "supercell_matrices": {"100 sites": [[-2, 1, 1], [-3, -1, -1], [0, -2, 0]]}}, "run_times": ["r²SCAN relaxation, force constants and local modes, in VASP, in the small cell (100 atoms): 2,599 s on 16 vCPUs (AMD EPYC).", "HSE06 relaxation and displacements, in VASP, in the small cell (100 atoms): 1,137 s on 32 vCPUs (AMD EPYC).", "PBEsol relaxation and displacements, in VASP, in the small cell (100 atoms): 420 s on 16 vCPUs (AMD EPYC).", "RPBE relaxation and displacements, in VASP, in the small cell (100 atoms): 279 s on 16 vCPUs (Intel Xeon).", "r²SCAN single point at another spin, in VASP, in the small cell (100 atoms): 244 s on 16 vCPUs (AMD EPYC)."]}